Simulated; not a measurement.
{"series": "Adsorption of CHx on β-Si₃N₄(0001) with 6.0 NH₂ and 6.0 NH per nm²", "what_changes": "the number of H", "about": "These values are gathered from the members' own records, and the series may have further members that aren't given here. A pair of members is compared in the methods that have both. The methods disagree on it if two put it in opposite orders, each by more than any stated margin, and it's otherwise too close to tell if one is within that margin. Signs are counted likewise. A percentage is null where the mean size is within the margin. Agreement between methods doesn't show that they're right.", "quantities": [{"quantity": "adsorption energy, in eV", "methods_and_checks": ["Plane-wave PAW DFT, with one adsorbate in a periodic slab's cell. A learned potential proposed the poses, r²SCAN+rVV10 relaxed the best, and the other functionals took its lowest structure, which they relaxed again on metals and left as it was elsewhere, so another form may be lower in them. Each value is for the lowest structure found in which the adsorbate stays whole, counted from the clean slab and the free adsorbate, and is negative for binding. A member that reacted in every start, or in effect in its lowest structure, is missing. Reactions weren't searched for and no barrier was calculated, so a member with no remark on a lower product may be only metastable too. Members can also differ in their cell, as each one's coverage shows, and unlike surfaces in their slab's thickness and in how fully they're ended."], "members": [{"member": "CH2", "note": "0.7 per nm²; C bonded to the surface's N at 1.54 Å; the search also met a lower product of a reaction, at -3.92 eV in r²SCAN+rVV10; its class is unchecked against measurements", "r²SCAN+rVV10": -1.59, "rev-vdW-DF2": -1.9, "RPBE-D3": -1.79, "HSE06-D3": -1.8, "ωB97M-V": -1.87}, {"member": "CH3", "note": "0.7 per nm²; no bond to the surface; its class is unchecked against measurements", "r²SCAN+rVV10": -0.15, "rev-vdW-DF2": -0.14, "RPBE-D3": -0.17, "HSE06-D3": -0.17, "ωB97M-V": -0.16}, {"member": "CH4", "note": "0.7 per nm²; no bond to the surface; its class is unchecked against measurements", "r²SCAN+rVV10": -0.15, "rev-vdW-DF2": -0.12, "RPBE-D3": -0.15, "HSE06-D3": -0.16, "ωB97M-V": -0.15}], "agreement": {"margin": 0.05, "all methods": {"on_each_member's_sign": {"agree": 3, "disagree": 0}, "on_each_pair's_order": {"agree": 2, "disagree": 0, "too_close_to_tell": 1}}, "rev-vdW-DF2 against r²SCAN+rVV10": {"on_each_member's_sign": {"agree": 3, "disagree": 0}, "on_each_pair's_order": {"agree": 2, "disagree": 0, "too_close_to_tell": 1}, "mean_difference": -0.09, "mean_absolute_difference_as_percent_of_the_mean_size": 18.5, "mean_absolute_difference_in_changes_between_members_as_percent_of_their_mean_size": 23.6}, "RPBE-D3 against r²SCAN+rVV10": {"on_each_member's_sign": {"agree": 3, "disagree": 0}, "on_each_pair's_order": {"agree": 2, "disagree": 0, "too_close_to_tell": 1}, "mean_difference": -0.0733, "mean_absolute_difference_as_percent_of_the_mean_size": 11.6, "mean_absolute_difference_in_changes_between_members_as_percent_of_their_mean_size": 13.9}, "HSE06-D3 against r²SCAN+rVV10": {"on_each_member's_sign": {"agree": 3, "disagree": 0}, "on_each_pair's_order": {"agree": 2, "disagree": 0, "too_close_to_tell": 1}, "mean_difference": -0.08, "mean_absolute_difference_as_percent_of_the_mean_size": 12.7, "mean_absolute_difference_in_changes_between_members_as_percent_of_their_mean_size": 13.9}, "ωB97M-V against r²SCAN+rVV10": {"on_each_member's_sign": {"agree": 3, "disagree": 0}, "on_each_pair's_order": {"agree": 2, "disagree": 0, "too_close_to_tell": 1}, "mean_difference": -0.0967, "mean_absolute_difference_as_percent_of_the_mean_size": 15.3, "mean_absolute_difference_in_changes_between_members_as_percent_of_their_mean_size": 19.4}}}]}